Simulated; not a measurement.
{"material": "C2/m CuAl(10-1) on P6₃mc AlN(10-10)", "family": "metals on semiconductors and insulators", "design": {"substrate": "AlN", "film": "CuAl", "fit": 1}, "method": "One abrupt interface between two stoichiometric slabs in vacuum, at 0 K, with the film strained to the substrate. Indices are on the axes of each space group's standard setting. Each crystal was relaxed beforehand in r²SCAN+rVV10 in VASP. The learned potential PET-MAD ranked its faces and endings, and with D3 chose the arrangement, and but for magnetic metals and some other magnets set the film's thinning and inner displacements and each slab's far face, which DFT holds as they are. r²SCAN+rVV10 in our DFT code (PAW, 480 eV, dipole correction) relaxed up to 6 Å on each side of the interface, and the same atoms of each slab alone, for up to three pairs of endings. The values are those of the pair with the highest work of separation less the cost of its two cuts, which is the potential's less what the bare slabs gain in DFT. Band edges are those of the unstrained bulk crystals in HSE06, plus any spin–orbit shift from r²SCAN in VASP, lined up by the atoms' potentials in each slab's middle, and followed to the interface along any field there.", "check_against_measurements": {"summary": "The barriers were compared with published measurements on 249 pairs, whatever face was measured and with a pair's two barriers related by its measured gap, and were 0.45 eV off for electrons and 0.53 for holes (root mean square), with the largest misses on wide gaps. Their differences between two substrates under one metal beat predicting none, though for electrons only narrowly without the gaps of over 5 eV, but those between two metals on one substrate didn't: they were 0.44 eV off against 0.38, though 70% of those measured at 0.2 eV or more had the right sign. The works were compared with those of 62 pairs, mostly from liquid drops on ceramics or glass and then raised by 28% (the median by which the solid metals' calculated surface energies exceed their liquids' measured surface tensions), and were 0.76 J/m² too high on average, most of all on nitrides, SiC and diamond, and their differences were worse than predicting none (1.04 against 0.54 J/m²). The dipole is unchecked. Where two metals' barriers were calculated to differ by 0.65 eV or more, the measured difference was typically a third of that, so a ranking of metals is the calculation's, and may not hold in real contacts. The 25 electron barriers that were calculated at 0.6 eV or less, with 1.5 eV or more for holes, were 0.5 eV too low on average. About a fifth of the library was added after this comparison: most of its magnets, ordered alloys and semimetals, every crystal of over 24 atoms, and those with Pr, Nd or a noble gas. Eleven electron barriers with those metals, seven of them Cr's, were then 0.77 eV off, or 0.43 without Cr on BN, which was 2.2 eV too low. Three more were stopped unfinished.", "properties": {"electron barrier": {"bar": "missed, with an error in a change of substrate of 0.63 eV, against a bar of 0.40 and 1.31 for predicting no change", "least_change_taken_as_resolved": "0.65 eV"}, "hole barrier": {"bar": "missed, with an error in a change of substrate of 0.80 eV, against a bar of 0.40 and 1.71 for predicting no change", "least_change_taken_as_resolved": "0.8 eV"}}, "failed": {"a barrier's change between two metals on one substrate": "an error of 0.44 eV, against a bar of 0.40 and 0.38 for predicting no change", "work of separation": "an error in a change of 1.04 J/m², against a bar of 0.45 and 0.54 for predicting no change"}}, "known_limit": "Against measurements of liquid metals on crystals with a gap, this method's works of separation did worse than predicting no change. They are those of ideal, clean faces, and can be many times the measured ones, above all on diamond, SiC and nitrides.", "warnings": ["Nothing tests how far the two crystals would react in time, or whether this interface could be grown. Other faces, endings or oxygen contents can give very different values."], "substrate": {"formula": "AlN", "space_group": "P6_3mc", "lattice_lengths_A": [3.102, 3.102, 4.972], "face": "(10-10)", "cells_in_the_ending": 1, "outer_planes_before_relaxing": "AlN, AlN at 0.9 Å, AlN at 2.7 Å", "on_the_relaxed_bare_face": "each element's outermost atom lies at a depth of 0.0 Å for N and 0.2 Å for Al", "hse06_gap_eV": 5.64, "r2scan_rvv10_gap_without_spin_orbit_coupling_eV": 4.88, "spin_orbit_coupling_included": false, "bare_ionisation_energy_eV": 6.85, "bare_electron_affinity_eV": 1.21}, "film": {"formula": "CuAl", "space_group": "C2/m", "lattice_lengths_A": [11.932, 4.062, 6.834], "face": "(10-1)", "cells_in_the_ending": 1, "outer_planes_before_relaxing": "CuAl, Al at 0.5 Å, Cu₃Al at 1.3 Å, Al at 2.1 Å", "on_the_relaxed_bare_face": "each element's outermost atom lies at a depth of 0.0 Å for Al and 0.2 Å for Cu", "note": "The lattice lengths are the unstrained crystal's, and the bare levels the strained film's.", "bare_work_function_eV": 4.43}, "fit": "2 cells of CuAl(10-1) on 5 of AlN(10-10), with [010] along [2-423], in 77.1 Å² and 220 atoms; the film is strained by −0.5% and −2.6% in the plane and +1.3% along its normal", "values": {"electron_barrier_eV": 2.8, "hole_barrier_eV": 2.85, "work_of_separation_J_per_m2": 1.99, "shortest_distance_across_A": 1.86, "interface_dipole_eV": 0.42}, "standard_errors": {"work_of_separation_J_per_m2": 0.01, "electron_barrier_eV": 0.14, "hole_barrier_eV": 0.14, "interface_dipole_eV": 0.1}, "definitions": {"electron_barrier_eV": "The substrate's conduction edge less the Fermi level.", "hole_barrier_eV": "The Fermi level less the substrate's valence edge.", "work_of_separation_J_per_m2": "The energy to part the interface into two relaxed slabs, with the film still strained.", "shortest_distance_across_A": "The shortest distance between an atom of the substrate and one of the film.", "interface_dipole_eV": "How far joining raises the film's levels against the substrate's, from where a common vacuum level puts them.", "standard_errors": "Rough allowances for tied endings, a field in a slab, charge in r²SCAN's bands or a semimetal's gap on the k-mesh. They aren't statistical, and leave out the method's own error."}, "search": ["the learned potential PET-MAD, with D3's dispersion, relaxed 48 placings of 3 pairs of endings, and has a work of separation of 2.18 J/m² for this one", "AlN ends, before relaxing and in one cell of its face, in AlN, AlN at 0.9 Å, AlN at 2.7 Å", "CuAl ends, before relaxing and in one cell of its face, in CuAl, Al at 0.5 Å, Cu₃Al at 1.3 Å, Al at 2.1 Å"], "other_endings": ["in the same DFT with CuAl ending in Al, CuAl at 0.9 Å, Al at 1.3 Å, Cu₃Al at 2.1 Å, which ranks 0.03 J/m² behind: electron barrier 2.52 eV, hole barrier 3.12 eV, dipole +0.62 eV and work of separation 1.97 J/m², with a bare work function of 4.36 eV for CuAl and Al–N nearest across (its joined cell's furthest atom, of Al, moved 2.02 Å; less sure, for a rearranged joined cell and a rearranged bare slab)", "in the same DFT with CuAl ending in Cu, Al at 0.3 Å, Cu₃Al at 1.1 Å, Al at 1.9 Å, which ranks 0.24 J/m² behind: electron barrier 2.72 eV, hole barrier 2.92 eV, dipole +0.35 eV and work of separation 1.79 J/m², with a bare work function of 4.28 eV for CuAl and Al–N nearest across (its joined cell's furthest atom, of Cu, moved 1.30 Å; less sure, for a rearranged joined cell)", "another pair of endings ties with the first, in this ranking or in the potential's alone, so its values could have come first"], "bonding": "shortest distance across 1.86 Å (Al–N, the film's atom first); contacts within 1.17 times their covalent radii and 0.7 Å of both atoms' shortest: Al–N 3.9 per nm² at 1.86–1.98 Å, Cu–N 2.6 per nm² at 2.08–2.09 Å, Cu–Al 6.5 per nm² at 2.51–2.95 Å, Al–Al 2.6 per nm² at 2.55 Å", "structure": {"cell_A": [[-6.203, 4.972, 0.0], [-3.102, -9.944, 0.0], [0.0, 0.0, 44.8]], "symbols": "Al N Al N Al N Al N Al N Al N Al N Al N Al N Al N Al N Al N Al N Al N Al N Al N Al N Al N Al N Al N Al N Al N Al N Al N Al N Al N Al N Al N Al N Al N Al N Al N Al N Al N Al N Al N Al N Al N Al N Al N Al N Al N Al N Al N Al N Al N Al N Al N Al N Al N Al N Al N Al N Al N Al N Al N Al N Al N Al N Al N Al N Al N Al N Al N Al N Al N Al N Al N Al N Al N Al Cu Al Cu Cu Al Cu Al Cu Al Al Cu Al Cu Cu Al Cu Al Cu Al Al Cu Al Cu Cu Al Cu Al Cu Al Al Cu Al Cu Cu Al Cu Al Cu Al Al Cu Al Cu Cu Al Cu Al Cu Al Al Cu Al Cu Cu Al Cu Al Cu Al Al Cu Al Cu Cu Al Cu Al Cu Al Al Cu Al Cu Cu Al Cu Al Cu Al", "substrate_atoms": 140, "positions_from_the_learned_potential_A": [[-3.1, -0.13, 6.9], [-3.1, -1.88, 6.7], [-4.65, -2.47, 7.47], [-4.65, -4.37, 7.53], [-4.65, -0.02, 9.38], [-4.65, -1.91, 9.34], [-6.2, -2.48, 10.23], [-6.2, -4.39, 10.23], [-3.1, -0.01, 12.02], [-3.1, -1.91, 12.02], [-4.65, -2.49, 12.92], [-4.65, -4.39, 12.92], [-4.65, -0.01, 14.71], [-4.65, -1.91, 14.71], [-6.2, -2.49, 15.61], [-6.2, -4.39, 15.61], [-3.1, -0.01, 17.4], [-3.1, -1.91, 17.4], [-4.65, -2.49, 18.29], [-4.65, -4.39, 18.29], [-4.66, -0.0, 20.08], [-4.65, -1.9, 20.07], [-6.18, -2.49, 20.94], [-6.2, -4.39, 20.98], [-3.1, -0.03, 22.75], [-3.14, -1.91, 22.76], [-4.63, -2.57, 23.7], [-4.64, -4.48, 23.66], [-6.21, -5.11, 6.9], [-6.2, -6.86, 6.7], [-4.65, 2.5, 7.47], [-4.65, 0.6, 7.53], [-7.76, -4.99, 9.38], [-4.65, 3.06, 9.34], [-6.2, 2.49, 10.23], [-6.2, 0.59, 10.23], [-6.2, -4.98, 12.02], [-6.2, -6.88, 12.02], [-4.65, 2.48, 12.92], [-4.65, 0.58, 12.92], [-7.75, -4.98, 14.71], [-4.65, 3.07, 14.71], [-6.2, 2.48, 15.61], [-6.2, 0.58, 15.61], [-6.2, -4.98, 17.4], [-6.2, -6.88, 17.4], [-4.65, 2.48, 18.29], [-4.65, 0.58, 18.29], [-7.75, -4.98, 20.07], [-4.65, 3.07, 20.1], [-6.2, 2.48, 20.98], [-6.2, 0.59, 21.0], [-6.21, -4.99, 22.75], [-6.22, -6.87, 22.81], [-4.66, 2.48, 23.7], [-4.62, 0.62, 23.63], [-6.21, 4.84, 6.9], [-6.2, 3.09, 6.7], [-1.55, -2.47, 7.47], [-1.55, -4.37, 7.53], [-1.55, -0.02, 9.38], [-1.55, -1.91, 9.34], [-3.1, -2.48, 10.23], [-3.1, -4.39, 10.23], [-6.2, 4.96, 12.02], [-6.2, 3.07, 12.02], [-1.55, -2.49, 12.92], [-1.55, -4.39, 12.92], [-1.55, -0.01, 14.71], [-1.55, -1.91, 14.71], [-3.1, -2.49, 15.61], [-3.1, -4.39, 15.61], [-6.2, 4.96, 17.4], [-6.2, 3.07, 17.4], [-1.55, -2.49, 18.29], [-1.55, -4.39, 18.29], [-1.55, -0.01, 20.08], [-1.54, -1.9, 20.1], [-3.11, -2.5, 20.95], [-3.12, -4.39, 20.94], [-3.1, -9.93, 22.8], [-6.19, 3.09, 22.82], [-1.58, -2.51, 23.57], [-1.6, -4.36, 23.57], [-3.1, -5.11, 6.9], [-3.1, -6.86, 6.7], [-4.65, -7.44, 7.47], [-1.55, 0.6, 7.53], [-4.65, -4.99, 9.38], [-4.65, -6.88, 9.34], [-6.2, -7.45, 10.23], [-3.1, 0.59, 10.23], [-3.1, -4.98, 12.02], [-3.1, -6.88, 12.02], [-4.65, -7.47, 12.92], [-1.55, 0.58, 12.92], [-4.65, -4.98, 14.71], [-4.65, -6.88, 14.71], [-3.1, 2.48, 15.61], [-3.1, 0.58, 15.61], [-3.1, -4.98, 17.4], [-3.1, -6.88, 17.4], [-4.65, -7.47, 18.29], [-1.55, 0.58, 18.29], [-4.66, -4.99, 20.06], [-4.66, -6.88, 20.09], [-3.11, 2.46, 20.97], [-3.1, 0.58, 20.98], [-3.1, -4.99, 22.69], [-3.1, -6.87, 22.72], [-4.63, -7.59, 23.59], [-1.56, 0.53, 23.64], [-6.21, -0.13, 6.9], [-6.2, -1.88, 6.7], [-7.75, -2.47, 7.47], [-7.76, -4.37, 7.53], [-7.76, -0.02, 9.38], [-7.76, -1.91, 9.34], [-3.1, -7.45, 10.23], [-3.1, -9.36, 10.23], [-6.2, -0.01, 12.02], [-6.2, -1.91, 12.02], [-7.75, -2.49, 12.92], [-7.75, -4.39, 12.92], [-7.75, -0.01, 14.71], [-7.75, -1.91, 14.71], [-3.1, -7.47, 15.61], [-3.1, -9.36, 15.61], [-6.2, -0.01, 17.4], [-6.2, -1.91, 17.4], [-7.75, -2.49, 18.29], [-7.75, -4.39, 18.29], [-7.75, 0.0, 20.07], [-7.74, -1.9, 20.09], [-3.1, -7.49, 20.93], [-3.09, -9.37, 20.99], [-6.2, 0.02, 22.8], [-6.13, -1.88, 22.74], [-7.72, -2.37, 23.55], [-7.73, -4.28, 23.62], [-7.07, -6.15, 38.1], [-2.51, -0.68, 37.87], [-4.13, -2.63, 37.41], [-1.78, -2.9, 36.94], [-3.36, -4.81, 36.75], [-6.47, 3.89, 37.04], [-4.96, -6.74, 36.76], [-2.61, -7.02, 36.1], [-4.26, -9.0, 35.67], [-5.86, 1.52, 35.45], [-2.4, -3.67, 34.73], [-4.09, -5.69, 34.51], [-5.76, -7.7, 34.23], [-3.35, -7.91, 33.51], [-4.94, 2.6, 33.37], [-8.04, -1.13, 33.45], [-6.54, 0.67, 33.25], [-1.04, -2.04, 32.58], [-2.71, -4.04, 32.29], [-4.35, -6.02, 32.07], [-3.99, -8.68, 31.31], [-2.52, -0.72, 31.09], [-4.19, -2.71, 30.8], [-1.8, -2.93, 30.13], [-3.39, -4.87, 30.0], [-6.52, 3.85, 29.95], [-4.98, -6.79, 29.87], [-2.58, -7.0, 29.13], [-4.27, -8.97, 28.85], [-5.88, 1.46, 28.66], [-2.41, -3.86, 27.94], [-4.06, -5.73, 27.67], [-2.72, 2.0, 27.2], [-3.47, -7.97, 26.51], [-4.92, 2.58, 26.45], [-8.13, -1.25, 26.33], [-6.51, 0.56, 26.59], [-1.08, -2.11, 26.34], [-2.46, -3.99, 25.45], [-4.56, -5.63, 25.23], [-3.97, -8.63, 38.1], [-5.61, 1.81, 37.87], [-7.24, -0.14, 37.41], [-4.89, -0.42, 36.94], [-6.46, -2.32, 36.75], [-3.37, 1.41, 37.04], [-8.06, -4.25, 36.76], [-5.72, -4.54, 36.1], [-7.36, -6.52, 35.67], [-2.76, -0.96, 35.45], [-5.5, -1.19, 34.73], [-7.19, -3.21, 34.51], [-8.86, -5.21, 34.23], [-6.45, -5.42, 33.51], [-1.84, 0.12, 33.37], [-4.94, -3.62, 33.45], [-3.43, -1.81, 33.25], [-4.14, 0.44, 32.58], [-5.81, -1.56, 32.29], [-7.45, -3.54, 32.07], [-7.09, -6.19, 31.31], [-5.62, 1.77, 31.09], [-7.29, -0.23, 30.8], [-4.89, -0.46, 30.16], [-6.51, -2.38, 30.03], [-3.37, 1.32, 29.92], [-8.11, -4.3, 29.84], [-5.7, -4.55, 29.26], [-4.26, 3.36, 28.89], [-2.76, -1.03, 28.52], [-5.55, -1.21, 27.98], [-7.17, -3.18, 27.72], [-8.9, -5.2, 27.4], [-6.4, -5.51, 26.9], [-1.79, 0.11, 25.65], [-4.91, -3.58, 26.76], [-3.46, -1.78, 26.25], [-4.37, 0.35, 25.47], [-5.95, -1.74, 25.66], [-7.54, -4.07, 25.44]], "relaxed_positions_A": [[-3.1, -0.13, 6.9], [-3.1, -1.88, 6.7], [-4.65, -2.47, 7.47], [-4.65, -4.37, 7.53], [-4.65, -0.02, 9.38], [-4.65, -1.91, 9.34], [-6.2, -2.48, 10.23], [-6.2, -4.39, 10.23], [-3.1, -0.01, 12.02], [-3.1, -1.91, 12.02], [-4.65, -2.49, 12.92], [-4.65, -4.39, 12.92], [-4.65, -0.01, 14.71], [-4.65, -1.91, 14.71], [-6.2, -2.49, 15.61], [-6.2, -4.39, 15.61], [-3.1, -0.01, 17.4], [-3.1, -1.91, 17.4], [-4.65, -2.49, 18.29], [-4.65, -4.39, 18.29], [-4.65, -0.0, 20.09], [-4.65, -1.9, 20.06], [-6.18, -2.49, 20.96], [-6.2, -4.4, 20.99], [-3.1, -0.02, 22.78], [-3.15, -1.91, 22.76], [-4.65, -2.56, 23.73], [-4.64, -4.47, 23.66], [-6.21, -5.11, 6.9], [-6.2, -6.86, 6.7], [-4.65, 2.5, 7.47], [-4.65, 0.6, 7.53], [-7.76, -4.99, 9.38], [-4.65, 3.06, 9.34], [-6.2, 2.49, 10.23], [-6.2, 0.59, 10.23], [-6.2, -4.98, 12.02], [-6.2, -6.88, 12.02], [-4.65, 2.48, 12.92], [-4.65, 0.58, 12.92], [-7.75, -4.98, 14.71], [-4.65, 3.07, 14.71], [-6.2, 2.48, 15.61], [-6.2, 0.58, 15.61], [-6.2, -4.98, 17.4], [-6.2, -6.88, 17.4], [-4.65, 2.48, 18.29], [-4.65, 0.58, 18.29], [-7.75, -4.98, 20.09], [-4.65, 3.07, 20.09], [-6.19, 2.49, 21.0], [-6.2, 0.6, 20.99], [-6.21, -4.99, 22.79], [-6.22, -6.88, 22.82], [-4.66, 2.49, 23.75], [-4.62, 0.62, 23.65], [-6.21, 4.84, 6.9], [-6.2, 3.09, 6.7], [-1.55, -2.47, 7.47], [-1.55, -4.37, 7.53], [-1.55, -0.02, 9.38], [-1.55, -1.91, 9.34], [-3.1, -2.48, 10.23], [-3.1, -4.39, 10.23], [-6.2, 4.96, 12.02], [-6.2, 3.07, 12.02], [-1.55, -2.49, 12.92], [-1.55, -4.39, 12.92], [-1.55, -0.01, 14.71], [-1.55, -1.91, 14.71], [-3.1, -2.49, 15.61], [-3.1, -4.39, 15.61], [-6.2, 4.96, 17.4], [-6.2, 3.07, 17.4], [-1.55, -2.49, 18.29], [-1.55, -4.39, 18.29], [-1.55, -0.01, 20.09], [-1.55, -1.91, 20.1], [-3.11, -2.5, 20.97], [-3.12, -4.39, 20.93], [-3.09, -9.93, 22.84], [-6.18, 3.1, 22.82], [-1.58, -2.5, 23.58], [-1.6, -4.34, 23.52], [-3.1, -5.11, 6.9], [-3.1, -6.86, 6.7], [-4.65, -7.44, 7.47], [-1.55, 0.6, 7.53], [-4.65, -4.99, 9.38], [-4.65, -6.88, 9.34], [-6.2, -7.45, 10.23], [-3.1, 0.59, 10.23], [-3.1, -4.98, 12.02], [-3.1, -6.88, 12.02], [-4.65, -7.47, 12.92], [-1.55, 0.58, 12.92], [-4.65, -4.98, 14.71], [-4.65, -6.88, 14.71], [-3.1, 2.48, 15.61], [-3.1, 0.58, 15.61], [-3.1, -4.98, 17.4], [-3.1, -6.88, 17.4], [-4.65, -7.47, 18.29], [-1.55, 0.58, 18.29], [-4.66, -4.99, 20.07], [-4.66, -6.89, 20.09], [-3.11, 2.47, 21.0], [-3.1, 0.58, 20.98], [-3.11, -4.98, 22.71], [-3.09, -6.87, 22.72], [-4.62, -7.57, 23.64], [-1.57, 0.55, 23.64], [-6.21, -0.13, 6.9], [-6.2, -1.88, 6.7], [-7.75, -2.47, 7.47], [-7.76, -4.37, 7.53], [-7.76, -0.02, 9.38], [-7.76, -1.91, 9.34], [-3.1, -7.45, 10.23], [-3.1, -9.36, 10.23], [-6.2, -0.01, 12.02], [-6.2, -1.91, 12.02], [-7.75, -2.49, 12.92], [-7.75, -4.39, 12.92], [-7.75, -0.01, 14.71], [-7.75, -1.91, 14.71], [-3.1, -7.47, 15.61], [-3.1, -9.36, 15.61], [-6.2, -0.01, 17.4], [-6.2, -1.91, 17.4], [-7.75, -2.49, 18.29], [-7.75, -4.39, 18.29], [-7.75, 0.0, 20.09], [-7.74, -1.9, 20.08], [-3.1, -7.48, 20.95], [-3.09, -9.38, 21.0], [-6.19, 0.02, 22.81], [-6.13, -1.87, 22.72], [-7.7, -2.36, 23.56], [-7.73, -4.27, 23.65], [-7.07, -6.12, 38.21], [-2.51, -0.65, 37.99], [-4.14, -2.6, 37.53], [-1.79, -2.88, 37.06], [-3.36, -4.79, 36.87], [-6.47, 3.92, 37.15], [-4.96, -6.71, 36.88], [-2.62, -7.0, 36.22], [-4.26, -8.98, 35.78], [-5.86, 1.55, 35.56], [-2.4, -3.65, 34.84], [-4.09, -5.67, 34.63], [-5.76, -7.67, 34.34], [-3.35, -7.88, 33.63], [-4.94, 2.63, 33.48], [-8.05, -1.1, 33.56], [-6.54, 0.7, 33.36], [-1.04, -2.02, 32.7], [-2.71, -4.02, 32.41], [-4.35, -6.0, 32.19], [-3.99, -8.65, 31.42], [-2.52, -0.69, 31.2], [-4.19, -2.69, 30.91], [-1.82, -2.92, 30.19], [-3.4, -4.84, 30.07], [-6.54, 3.87, 30.01], [-4.98, -6.77, 30.01], [-2.58, -6.96, 29.22], [-4.25, -8.92, 28.92], [-5.9, 1.48, 28.74], [-2.44, -3.85, 27.96], [-4.13, -5.78, 27.78], [-2.72, 1.99, 27.27], [-3.51, -7.96, 26.51], [-4.93, 2.57, 26.47], [-8.15, -1.24, 26.39], [-6.51, 0.55, 26.68], [-1.09, -2.12, 26.35], [-2.38, -4.01, 25.43], [-4.52, -5.61, 25.28], [-3.97, -8.61, 38.21], [-5.61, 1.83, 37.99], [-7.24, -0.12, 37.53], [-4.89, -0.39, 37.06], [-6.47, -2.3, 36.87], [-3.37, 1.43, 37.15], [-8.07, -4.23, 36.88], [-5.72, -4.51, 36.22], [-7.37, -6.49, 35.78], [-2.76, -0.94, 35.56], [-5.51, -1.16, 34.84], [-7.19, -3.18, 34.63], [-8.86, -5.19, 34.34], [-6.45, -5.4, 33.63], [-1.84, 0.14, 33.48], [-4.94, -3.59, 33.56], [-3.44, -1.79, 33.36], [-4.14, 0.47, 32.7], [-5.82, -1.53, 32.41], [-7.45, -3.51, 32.19], [-7.09, -6.17, 31.42], [-5.63, 1.8, 31.2], [-7.29, -0.2, 30.91], [-4.9, -0.45, 30.24], [-6.51, -2.37, 30.13], [-3.36, 1.33, 29.98], [-8.12, -4.27, 29.95], [-5.73, -4.55, 29.33], [-4.25, 3.38, 28.94], [-2.74, -0.99, 28.58], [-5.54, -1.22, 28.06], [-7.2, -3.18, 27.8], [-8.91, -5.17, 27.44], [-6.43, -5.54, 26.9], [-1.84, 0.13, 25.66], [-4.96, -3.61, 26.83], [-3.49, -1.8, 26.34], [-4.42, 0.32, 25.5], [-5.96, -1.76, 25.71], [-7.53, -4.02, 25.48]], "largest_force_eV_per_A": 0.073}, "run_times": ["structure search with the learned potential PET-MAD and D3 (220 atoms): 868 s on 16 vCPUs (AMD EPYC).", "r²SCAN+rVV10 potentials and edges of a bulk crystal in our DFT code (4 atoms): 4 s on 16 vCPUs (AMD EPYC).", "HSE06 band edges of a bulk crystal in our DFT code (4 atoms): 8 s on 16 vCPUs (Intel Xeon).", "r²SCAN+rVV10 relaxation of a slab in our DFT code, 7 runs (80 to 220 atoms): 65 to 589 s each on 16 vCPUs (AMD EPYC, Intel Xeon).", "r²SCAN+rVV10 single point of a slab in our DFT code, 7 runs (80 to 220 atoms): 51 to 861 s each on 16 vCPUs (AMD EPYC, Intel Xeon)."]}